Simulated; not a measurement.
{"title": "He dissolved in MoSi₂, between its sites and at its vacancies", "series": ["He in silicides, at vacancies", "He in silicides, between the sites", "Light impurities in MoSi₂, at Mo vacancies", "Light impurities in MoSi₂, at Si vacancies", "Light impurities in MoSi₂, between the sites"], "method": "Plane-wave PAW DFT in VASP 6.6.1, in a neutral periodic cell of the ideal crystal, of fixed size, with no spin–orbit coupling. The supercells have no spin, though PBEsol tested the guest's main structures for a moment. The learned potentials PET-MAD-S 1.6 and PET-OMAD-S 1.0 proposed structures and shaped the optimiser's steps, and give none of the values. r²SCAN relaxed them with quicker settings: a coarse 2×2×2 k-mesh, a smearing of 0.2 eV, a cutoff of 400 eV, and softer PAW datasets, some with fewer semicore shells. Those also gave the guest's force constants, by central differences with the host held still. Its final energies are single points at 500 eV, with the recommended or harder datasets, on a 4×4×4 mesh in the coarse mesh's density (Harris's energy), extrapolated from a smearing of 0.1 eV to none. For those each structure was given any symmetry that it had within 0.1 Å, and stretched to those datasets' lattice, which was relaxed at 800 eV. r²SCAN+rVV10, PBEsol and RPBE gave single points at those structures on the coarse mesh, stretched to each one's own lattice (for r²SCAN+rVV10 only to first order, by the pressure), and take r²SCAN's correction for the mesh and its force constants. Each relaxed its own gases and elements.", "search": "Each potential relaxed the guest from starts all over the crystal and within 2.8 Å of each vacancy, and shook the lowest forms. Forms with a neighbour of another element in the vacancy, and the guest at that neighbour's site, were also sought. r²SCAN screened the unlike low ones by single points, and relaxed the likeliest. A lower form can be missed, and the guest meets no other defect or guest. Twenty random cases were searched again, harder and from another seed but with the same potentials. They gave no lower interstitial, and one trap that was 0.04 eV lower. ", "definitions": "A solution energy is that of putting one guest atom in the crystal, in the lowest form found, and is positive where that costs energy. It's static unless it has the zero-point energies, of the guest and the gas alone. At a vacancy the guest may take the empty site or lie beside it, and the removed atom joins its own pure element (body-centred cubic Mo; diamond-cubic Si), so those energies are lower in a crystal that is poor in that element, and the sites are not for one equilibrium. A binding energy is that gained when an interstitial guest meets a vacancy that is already there. A solubility is the guests per host atom in equilibrium with 1 bar of each named gas, for an ideal gas and guests that don't meet. Above about −2 it only says how far the guest's activity must fall for the solution to be dilute, and any compound that the guest forms with the host would cap it. Values at a temperature count the guest's own harmonic vibrations and its equivalent places, but not the host's vibrations, expansion, melting or changes of phase, which can be worth a decade or two. A relaxation volume is the defect's swelling of the crystal at a fixed shape: the rise in the cell's pressure times its volume, over the bulk modulus for an even scaling of the perfect crystal. A free crystal's can differ much where the crystal is anisotropic or its atoms shift under pressure, and a small one even in sign. The strain energy is roughly what the even swelling would release, and hasn't been taken off.", "known_errors": "We found no sound measurement for this sort of guest and host, so these values are unchecked. In tests, a still finer mesh moved solution and binding energies by up to 0.07 eV (6%) in eight cases, harder datasets at 600 eV by up to 0.04 eV (1%) in six, and a self-consistent density moved five solution energies by up to 0.03 eV (1%). Seventeen metals' vacancies were within 3% of a second program's. The fine mesh's own correction can be 0.6 eV (20 to 60%), so the other methods, which borrow it, aren't wholly independent. The cell's size wasn't tested. Relaxation volumes come from the coarse mesh, and were up to 12% off for five interstitials, and probably about 20% for copper's vacancy, though one doubtful test gave 50%.", "doubts": ["Some of these results are doubtful; see the notes after them."], "host": {"name": "MoSi₂", "structure": "tetragonal MoSi₂ type", "space_group": "I4/mmm (139)", "r²SCAN lattice constants, Å": [3.204, 3.204, 7.823], "r²SCAN bulk modulus, under a uniform stretch with no relaxation, GPa": 222, "supercell": "192 sites, about 15 Å or more from their images", "formation energy, eV per atom": {"r²SCAN": -0.46, "r²SCAN+rVV10": -0.49, "PBEsol": -0.6, "RPBE": -0.47}, "r²SCAN mean Bader charges, e": {"Mo": 0.13, "Si": -0.07}}, "forms": {"as an interstitial": {"solution energy, eV": {"from He gas": {"static": {"r²SCAN": 5.83, "r²SCAN+rVV10": 5.82, "PBEsol": 5.4, "RPBE": 5.65}, "with zero-point energies": {"r²SCAN": 5.97, "r²SCAN+rVV10": 5.95, "PBEsol": 5.54, "RPBE": 5.79}}}, "agreement": "r²SCAN, r²SCAN+rVV10, PBEsol and RPBE put the static solution energy from He gas from 5.40 to 5.83 eV, a spread of 7% of r²SCAN's value.", "log₁₀ of the solubility in this form": {"under He": {"100 °C": {"r²SCAN": -86.1, "r²SCAN+rVV10": -86.1, "PBEsol": -80.6, "RPBE": -84.0}, "400 °C": {"r²SCAN": -50.3, "r²SCAN+rVV10": -50.4, "PBEsol": -47.7, "RPBE": -49.4}, "800 °C": {"r²SCAN": -33.7, "r²SCAN+rVV10": -33.8, "PBEsol": -32.3, "RPBE": -33.2}}}, "r²SCAN's lowest form": {"form": "The guest lies 1.73 Å from the nearest site, which is one of Si.", "guest's nearest atoms' distances, Å": {"Si": [1.91, 1.91, 1.91, 1.91]}, "guest's Bader charge, e": -0.28, "guest's Bader volume, Å³": 3.5, "quanta of the guest's vibrations, meV": [88, 93, 93], "relaxation volume, Å³": 7.8, "strain energy of the fixed cell, eV": 0.02, "atoms around the guest (x y z from it, Å)": "Si 0.00 -1.77 -0.72; Si -1.77 0.00 0.72; Si 0.00 1.77 -0.72; Si 1.77 0.00 0.72; Mo 0.00 1.62 1.97; Mo 1.62 0.00 -1.97; Mo -1.62 0.00 -1.97; Mo 0.00 -1.62 1.97"}, "other low forms": [{"static energy over that form, eV": {"r²SCAN": 0.07, "r²SCAN+rVV10": 0.1, "PBEsol": 0.3, "RPBE": 0.15}, "in r²SCAN": {"form": "The guest lies 0.78 Å from the nearest site, which is one of Si. Site with no atom of its own within 0.7 Å: Si (0.8 Å from the guest). An atom of Si (1.7 Å from the guest) lies off the sites, or shares one.", "guest's nearest atoms' distances, Å": {"Si": [1.65]}, "guest's Bader charge, e": -0.19, "guest's Bader volume, Å³": 3.9, "quanta of the guest's vibrations, meV": [55, 71, 98], "relaxation volume, Å³": 10.5, "strain energy of the fixed cell, eV": 0.03, "atoms around the guest (x y z from it, Å)": "Si 1.58 0.00 0.49; Mo -0.93 -1.68 -1.19; Mo -0.93 1.68 -1.19; Si -0.86 1.63 1.52; Si -0.86 -1.63 1.52; Si -2.44 0.00 0.16; Si 0.72 0.00 -2.38; Mo 0.79 0.00 2.81; Mo 2.37 -1.62 -1.11; Mo 2.37 1.62 -1.11; Si 0.72 3.18 0.16; Si 0.72 -3.18 0.16; Si 2.41 -1.81 1.59; Si 2.41 1.81 1.59; Si -2.46 0.00 -2.42"}}, {"static energy over that form, eV": {"r²SCAN": 0.21, "r²SCAN+rVV10": 0.23, "PBEsol": 0.36, "RPBE": 0.31}, "in r²SCAN": {"form": "The guest lies 1.06 Å from the nearest site, which is one of Si.", "guest's nearest atoms' distances, Å": {"Si": [1.59, 2.0], "Mo": [2.0]}, "guest's Bader charge, e": -0.21, "guest's Bader volume, Å³": 3.7, "quanta of the guest's vibrations, meV": [49, 69, 107], "relaxation volume, Å³": 9.0, "strain energy of the fixed cell, eV": 0.02, "atoms around the guest (x y z from it, Å)": "Si -1.12 1.12 -0.11; Mo 0.97 -0.97 1.45; Si 1.00 -1.00 -1.42; Si 2.45 0.72 0.05; Si -0.72 -2.45 0.05; Si -0.71 0.71 2.58; Si 0.85 2.33 -1.30; Si -2.33 -0.85 -1.30; Mo 0.83 2.34 1.32; Mo -2.34 -0.83 1.32; Mo -0.78 0.78 -2.60"}}]}, "at the Mo vacancy": {"lone vacancy's formation energy, eV": {"r²SCAN": 4.01, "r²SCAN+rVV10": 4.09, "PBEsol": 3.86, "RPBE": 3.62}, "solution energy, with the making of the vacancy, eV": {"from He gas": {"static": {"r²SCAN": 5.39, "r²SCAN+rVV10": 5.43, "PBEsol": 5.08, "RPBE": 5.09}, "with zero-point energies": {"r²SCAN": 5.5, "r²SCAN+rVV10": 5.54, "PBEsol": 5.19, "RPBE": 5.19}}}, "binding energy, eV": {"static": {"r²SCAN": 4.44, "r²SCAN+rVV10": 4.47, "PBEsol": 4.19, "RPBE": 4.19}, "with zero-point energies": {"r²SCAN": 4.47, "r²SCAN+rVV10": 4.5, "PBEsol": 4.21, "RPBE": 4.22}}, "agreement": "r²SCAN, r²SCAN+rVV10, PBEsol and RPBE put the static binding energy from 4.19 to 4.47 eV, a spread of 6% of r²SCAN's value.", "log₁₀ of the vacancies per host atom that would trap half of the guests": {"100 °C": {"r²SCAN": -60.3, "r²SCAN+rVV10": -60.9, "PBEsol": -57.2, "RPBE": -57.2}, "400 °C": {"r²SCAN": -33.2, "r²SCAN+rVV10": -33.6, "PBEsol": -31.8, "RPBE": -31.7}, "800 °C": {"r²SCAN": -20.6, "r²SCAN+rVV10": -20.9, "PBEsol": -20.0, "RPBE": -19.7}}, "in r²SCAN": {"form": "The guest is on a site of Mo, 0.0 Å from its centre.", "guest's nearest atoms' distances, Å": {"Si": [2.58, 2.58, 2.58, 2.58, 2.58, 2.58, 2.58, 2.58, 2.65, 2.65], "Mo": [3.2, 3.2, 3.2, 3.2]}, "guest's Bader charge, e": -0.11, "guest's Bader volume, Å³": 5.0, "quanta of the guest's vibrations, meV": [69, 69, 79], "relaxation volume, Å³": 0.2, "strain energy of the fixed cell, eV": 0.0, "atoms around the guest (x y z from it, Å)": "Si -1.59 1.59 1.27; Si -1.59 -1.59 -1.27; Si 1.59 1.59 -1.27; Si -1.59 1.59 -1.27; Si 1.59 -1.59 1.27; Si -1.59 -1.59 1.27; Si 1.59 1.59 1.27; Si 1.59 -1.59 -1.27; Si 0.00 0.00 -2.65; Si 0.00 0.00 2.65; Mo -3.20 0.00 0.00; Mo 0.00 3.20 0.00; Mo 3.20 0.00 0.00; Mo 0.00 -3.20 0.00"}}, "at the Si vacancy": {"lone vacancy's formation energy, eV": {"r²SCAN": 2.37, "r²SCAN+rVV10": 2.5, "PBEsol": 2.59, "RPBE": 2.14}, "solution energy, with the making of the vacancy, eV": {"from He gas": {"static": {"r²SCAN": 4.02, "r²SCAN+rVV10": 4.13, "PBEsol": 4.32, "RPBE": 4.1}, "with zero-point energies": {"r²SCAN": 4.11, "r²SCAN+rVV10": 4.22, "PBEsol": 4.41, "RPBE": 4.19}}}, "binding energy, eV": {"static": {"r²SCAN": 4.18, "r²SCAN+rVV10": 4.19, "PBEsol": 3.67, "RPBE": 3.69}, "with zero-point energies": {"r²SCAN": 4.23, "r²SCAN+rVV10": 4.24, "PBEsol": 3.72, "RPBE": 3.74}}, "agreement": "r²SCAN, r²SCAN+rVV10, PBEsol and RPBE put the static binding energy from 3.67 to 4.19 eV, a spread of 12% of r²SCAN's value.", "log₁₀ of the vacancies per host atom that would trap half of the guests": {"100 °C": {"r²SCAN": -57.0, "r²SCAN+rVV10": -57.4, "PBEsol": -50.6, "RPBE": -50.8}, "400 °C": {"r²SCAN": -31.5, "r²SCAN+rVV10": -31.7, "PBEsol": -28.3, "RPBE": -28.2}, "800 °C": {"r²SCAN": -19.6, "r²SCAN+rVV10": -19.8, "PBEsol": -17.8, "RPBE": -17.6}}, "in r²SCAN": {"form": "The guest is on a site of Si, 0.62 Å from its centre.", "guest's nearest atoms' distances, Å": {"Mo": [2.01], "Si": [2.47, 2.47, 2.47, 2.47]}, "guest's Bader charge, e": -0.08, "guest's Bader volume, Å³": 5.0, "quanta of the guest's vibrations, meV": [59, 59, 61], "relaxation volume, Å³": 1.1, "strain energy of the fixed cell, eV": 0.0, "atoms around the guest (x y z from it, Å)": "Mo 0.00 0.00 2.01; Si -1.68 1.68 0.71; Si 1.68 -1.68 0.71; Si -1.68 -1.68 0.71; Si 1.68 1.68 0.71; Mo 1.65 -1.65 -1.94; Mo -1.65 -1.65 -1.94; Mo 1.65 1.65 -1.94; Mo -1.65 1.65 -1.94; Si 0.00 0.00 -3.05; Si -3.12 0.00 -0.63; Si 0.00 3.12 -0.63; Si 3.12 0.00 -0.63; Si 0.00 -3.12 -0.63"}}}, "notes_on_the_results": {"doubts": ["Vacancies' energies converge slowly with the cell's size in MoSi₂ and WSi₂. "]}, "run_times": ["a perfect crystal, relaxed in r²SCAN in VASP, 4 runs (1 to 3 atoms): 74 to 603 s each on 32 vCPUs (AMD EPYC, Intel Xeon).", "a perfect crystal, relaxed in PBEsol in VASP, 3 runs (1 to 3 atoms): 35 to 330 s each on 32 vCPUs (AMD EPYC).", "a perfect crystal, relaxed in RPBE in VASP, 3 runs (1 to 3 atoms): 33 to 336 s each on 32 vCPUs (AMD EPYC, Intel Xeon).", "a perfect crystal, relaxed in r²SCAN+rVV10 in VASP, 3 runs (1 to 3 atoms): 50 to 656 s each on 32 vCPUs (AMD EPYC).", "a reference gas, relaxed in r²SCAN in VASP, with its vibrations (1 atoms): 48 s on 16 vCPUs (AMD EPYC).", "a reference gas, relaxed in PBEsol in VASP, with its vibrations (1 atoms): 33 s on 16 vCPUs (AMD EPYC).", "a reference gas, relaxed in RPBE in VASP, with its vibrations (1 atoms): 43 s on 16 vCPUs (AMD EPYC).", "a reference gas, relaxed in r²SCAN+rVV10 in VASP, with its vibrations (1 atoms): 65 s on 16 vCPUs (AMD EPYC).", "single points in r²SCAN and r²SCAN+rVV10 in VASP, with Bader charges by critic2, and r²SCAN's levels on the fine mesh, 11 runs (191 to 193 atoms): 4,632 to 14,767 s each on 32 vCPUs (AMD EPYC, Intel Xeon).", "a PBEsol single point in VASP, on the coarse mesh, 11 runs (191 to 193 atoms): 1,083 to 2,292 s each on 16 vCPUs (AMD EPYC, Intel Xeon).", "a RPBE single point in VASP, on the coarse mesh, 11 runs (191 to 193 atoms): 1,769 to 3,229 s each on 16 vCPUs (AMD EPYC, Intel Xeon).", "a search for forms and paths with the learned potential PET-MAD-S 1.6, which only proposes structures (193 atoms): 3,482 s on 8 vCPUs (AMD EPYC).", "a search for forms and paths with the learned potential PET-OMAD-S 1.0, which only proposes structures (193 atoms): 1,010 s on 8 vCPUs (AMD EPYC).", "the choice of the next runs, with any further paths from the learned potential PET-MAD-S 1.6, 16 runs: 2 to 1,357 s each on 4 vCPUs (AMD EPYC, Intel Xeon).", "a r²SCAN single point in VASP, to screen a proposed structure, 99 runs (191 to 193 atoms): 996 to 4,785 s each on 16 vCPUs (AMD EPYC, Intel Xeon).", "a r²SCAN relaxation in VASP, with the guest's force constants, 5 runs (192 to 193 atoms): 4,910 to 11,425 s each on 32 vCPUs (AMD EPYC, Intel Xeon).", "a r²SCAN search for a saddle in VASP, with the guest's force constants and a descent to its ends, 9 runs (193 atoms): 5,290 to 27,296 s each on 32 vCPUs (AMD EPYC, Intel Xeon).", "a r²SCAN search for a saddle in VASP, from an elastic band, with the guest's force constants and a descent to its ends, 3 runs (193 atoms): 20,925 to 26,818 s each on 32 vCPUs (AMD EPYC, Intel Xeon).", "PBEsol single points in VASP, with and without spin, 4 runs (192 to 193 atoms): 4,430 to 6,470 s each on 16 vCPUs (AMD EPYC, Intel Xeon).", "a search for single sites' forms with the learned potential PET-MAD-S 1.6, which only proposes structures, 2 runs (191 atoms): 573 to 1,244 s each on 4 vCPUs (AMD EPYC).", "a search for single sites' forms with the learned potential PET-OMat-S 1.0, which only proposes structures, 2 runs (191 atoms): 472 to 857 s each on 4 vCPUs (AMD EPYC).", "a r²SCAN relaxation in VASP, 2 runs (191 atoms): 2,771 to 3,642 s each on 32 vCPUs (Intel Xeon).", "a search for the guest's forms at a vacancy with the learned potential PET-MAD-S 1.6, which only proposes structures, 4 runs (192 atoms): 318 to 521 s each on 8 vCPUs (AMD EPYC, Intel Xeon).", "a search for the guest's forms at a vacancy with the learned potential PET-OMAD-S 1.0, which only proposes structures, 2 runs (192 atoms): 208 to 294 s each on 8 vCPUs (AMD EPYC)."]}